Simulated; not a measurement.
{"formula": "BaPdCm2O5", "space_group": "P4/mbm", "property": "altermagnetism and spin splitting", "method": {"name": "r²SCAN", "program": "dft", "known_error": "Its classing of a given order agreed with a second analysis for all 137 antiferromagnets in our tests, so it is as sure as the calculated order and structure."}, "notes": ["The values leave out spin–orbit coupling.", "The remaining notes are on the crystal's structure and ground state.", "Nearly all the compounds of Cm from which the hull is built are copies of like elements' compounds, so a missing competing phase is likelier than usual.", "The gap in r²SCAN is typically 20 to 30% too narrow, by our tests.", "With spin–orbit coupling a gap in r²SCAN is usually too narrow, so it needn't be nearer the real one than the gap without.", "r²SCAN can choose the wrong magnetic order, or give one to a crystal that really has none."], "caution": "Some of these results are doubtful; see the notes after them.", "values": {"is_altermagnet": false, "largest_spin_moment_within_a_sphere_μB": 6.31, "best_other_order_less_best_altermagnet_meV_per_magnetic_atom": -0.3}, "structure": {"cell": {"a": 6.699, "c": 5.918}, "sites": [["Ba", "2a", 0, 0, 0], ["Pd", "2d", 0, 0.5, 0], ["Cm", "4h", 0.1734, 0.6734, 0.5], ["O", "2b", 0, 0, 0.5], ["O", "8k", 0.3579, 0.8579, 0.2508]], "relaxed_in": "r²SCAN", "starting_structure": "a guess, made by putting other elements into another crystal's structure, with its cell estimated from like compounds, by learned potentials and a fit to DFT's volumes"}, "ground_state": {"method": "r²SCAN", "program": "dft", "energy_above_hull_meV_per_atom": 0, "magnetic_order": "antiferromagnetic"}, "notes_on_the_results": {"notes": ["In the calculated order, spins are parallel out to 3.29 Å, and opposed in all of the Cm–Cm pairs at 3.50 Å and in none at 4.95 Å. The real crystal's pattern can be another.", "It isn't an altermagnet, since a translation takes one spin's atoms to the other's, which makes the two spins' bands the same at every k-point. Of the orders that were searched, the best altermagnet lies within 0.5 meV per Cm of it, which is too close to rank. That compares the best order of each sort on the structure and k-points of the search's rougher runs, and so leaves out what each gains by relaxing. The two oppose about the same shares of the near pairs of spins, so a list of orders by those shares may show them as one.", "The remaining notes are on the crystal's structure and ground state.", "The ground state's band edges weren't searched for again with spin–orbit coupling, so its gap with that may be too wide."]}}